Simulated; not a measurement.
{"formula": "Pd5AlSe", "space_group": "P4/mmm", "property": "plasma frequency and Fermi velocity", "method": {"name": "r²SCAN", "program": "The DFT code and BoltzTraP2 26.3.1", "known_error": "In our tests on 28 metals, its plasma frequencies missed the measured ones by 13% in the median and were mostly too high, most of all in the magnets Fe and FeSn, at 1.7 and 2.6 times the measured."}, "notes": ["BoltzTraP2 interpolated the bands from 1092 irreducible k-points. The sums over the Fermi surface are at 300 K, without spin–orbit coupling. The plasma frequency is Drude's, unscreened. All electrons are taken to have one mean free path λ, which isn't calculated. Correlations that make electrons heavier are left out."], "structure": {"cell": {"a": 3.983, "c": 6.949}, "sites": [["Pd", "1a", 0, 0, 0], ["Pd", "4i", 0, 0.5, 0.2647], ["Al", "1c", 0.5, 0.5, 0], ["Se", "1b", 0, 0, 0.5]], "relaxed_in": "r²SCAN", "starting_structure": "a guess, made by putting other elements into another crystal's structure, and relaxing or resizing it with learned potentials"}, "values": {"plasma_frequency_eV": 3.25, "rms_fermi_velocity_1e5_m_per_s": 3.36, "resistivity_times_mean_free_path_1e-16_ohm_m2": 17.9, "lowest_plasma_frequency_eV": 3.22, "highest_plasma_frequency_eV": 3.31, "resistivity_times_mean_free_path_along_best_axis_1e-16_ohm_m2": 17.6, "resistivity_times_mean_free_path_along_worst_axis_1e-16_ohm_m2": 18.5}, "ground_state": {"method": "r²SCAN", "program": "dft", "energy_above_hull_meV_per_atom": 14, "magnetic_order": "none"}, "notes_on_the_results": {"notes": ["The plasma frequency is 3.22 eV in the ab plane and 3.31 along c, with a root mean square of 3.25. On their own k-mesh, these sums have 0.56 states per eV and atom at the Fermi level.", "The resistivity times λ is 17.6 × 10⁻¹⁶ Ω m² in the ab plane and 18.5 along c, with a harmonic mean of 17.9."]}, "run_times": {"this_property": ["r²SCAN single point with band energies, 2 runs (7 atoms, 384 k-points): 18 s (bands at 75 k-points) and 20 s (bands at 192 k-points) on 4 vCPUs (AMD EPYC).", "r²SCAN single point with band energies, 5 runs (7 atoms, 384 k-points): from 7 s (bands at 320 k-points) to 14 s (bands at 1,092 k-points) on 16 vCPUs (AMD EPYC), summing to 49 s.", "BoltzTraP2, band interpolation and Boltzmann transport, 4 runs (7 atoms, 5 bands): from 6 s (75 irreducible k-points) to 12 s (1,092 irreducible k-points) on 4 vCPUs (AMD EPYC), summing to 32 s.", "Together these used 18 vCPU-minutes."]}}